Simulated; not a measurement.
{"reaction": "Al(CH3)3 + CH3SH → Al(CH3S)(CH3)2 + CH4", "what": "Protolysis in the gas: the CH3S of CH3SH takes the place of CH3 on Al, and that leaves with its H.", "about": "One reaction of two uncharged molecules in the gas. The first is a precursor for atomic layer or chemical vapour deposition, a fragment of one or the product of its earlier exchanges, and the other a co-reactant, etchant, by-product or radical that it may meet. Such reactions run where doses overlap, and are only analogues of those on a surface. The reaction was listed by rule, so the same pair may react faster in another way, and its molecules may never have been made. Each is taken as a monomer, though some, such as BH3 and many of Al's, dimerise. Formulas show which atoms are joined, and no multiple bonds.", "method": {"program": "PySCF 2.15.1, in Gaussian basis sets with density fitting. Elements beyond Kr have scalar-relativistic core potentials, and lighter ones no relativity.", "search": "The learned potential OrbMol-v2 searched each molecule's shapes, conformers and spins. It sought the path from random guesses with the bonds half made, and by drawing the free molecules together, and followed each saddle down on both sides. Isomers of one complex are taken to interconvert freely.", "structures": "The lowest few forms of each molecule and the lowest path's saddles were relaxed in ωB97X-D3(BJ), in def2-TZVP with def2-SVP on C and H. So were that path's intermediates, and the reactants' complex and the deepest one where the potential binds them by over 34 kJ/mol, in one whole spin. That functional also gave the harmonic vibrations (by finite differences), the dipoles, the Mayer bond orders and the Hirshfeld charges, whose free atoms are spherical, spin-restricted Hartree–Fock ones.", "energies": "Single points on those structures in def2-TZVPD, with no counterpoise correction. ωB97M-V is the main method, and each molecule has the spin that is lowest in it. Open shells are unrestricted, and so is a singlet saddle, pair's complex or molecule with a partly filled d shell, where ωB97X-D3(BJ) finds that lower. Those states were tested for stability only in that functional, from which the others start. The d⁰ molecules of Cr, Ru and Os were tested too, unless a doubt says otherwise, but are taken as open shells only where all four functionals prefer that by 8 kJ/mol or more, since exact exchange favours it. Other singlet molecules are restricted and untested. r²SCAN has no exact exchange, and usually puts barriers too low. Spin–orbit coupling is left out, but for the levels of free O, OH and halogen atoms, which are from separate first-order PBE0 runs in our DFT code.", "CCSD(T)": "On restricted Hartree–Fock orbitals with a frozen core, in def2-TZVPP, plus MP2's change on going to def2-QZVPP. It isn't extrapolated to a complete basis. Transition metals' outer s and p shells, and the d shells of Ga to Br and In to I, are correlated in these valence bases with no counterpoise correction, which overbinds their saddles and complexes (by up to 26 kJ/mol, or 39%, in a few tests in MP2).", "thermal_terms": "Ideal gases at 1 bar, of rigid rotors with unscaled harmonic vibrations, each in one conformer. The entropy of modes under about 100 cm⁻¹ is damped by Grimme's formula. All the methods share these terms.", "rates": "Transition-state theory from the free reactants over each saddle, with Eckart's tunnelling. That is in series with their meeting, as hard spheres 5 Å across, and with the products' parting, by detailed balance with such a meeting (or for a single product, with its falling apart at kT/h). They're forward rates, in the limit of high pressure, with any complex in a steady state. An error of 10 kJ/mol changes one eightfold at 300 °C. The shared entropies' error can be tenfold too, and isn't in the spread."}, "known_errors": ["Against measurements on small molecules, ωB97M-V missed three of our five marks. Its reaction enthalpies are off by 7 kJ/mol on average (8%) in 27 cases with no transition metal, which passed, and by 20 (24%) in 14 with one, which missed. Its 16 rates of abstraction are off threefold on average, which passed. Its 12 other rates are off twentyfold, and their changes between like cases by 106%, which missed. The worst are its only two of transition metals: Ti(NMe2)4 with NH3 is ten million times too slow, for no known reason, and Fe(CO)4 with H2, which changes spin, 20,000 times too fast. Its 20 activation energies are off by 7 kJ/mol (42%), which missed. In that order CCSD(T), which lacks that Ti case, is off by 6%, 16%, elevenfold, eightfold and 21%. Four more cases have no calculated rate. Nearly all the rates are of silanes and germanes, and none is of Mo, W, Ru, Rh or Ir, nor of an exchange between centres, a silylation, an addition to an oxo or a transfer of O.", "In 47 random cases with a rate, most of them small, a separate search from other random starts gave one over ten times higher in 1 (2%), by 300,000 times, and over ten times lower in 2.", "DFT refines only the potential's lowest saddle for a stage, unless that fails. "], "molecules": {"Al(CH3)3": {"spin": "singlet", "reacting_bonds": ["Al–C 1.96 Å, order 1.05"], "dipole_D": 0.01, "symmetry_number": 6}, "CH3SH": {"spin": "singlet", "reacting_bonds": ["H–S 1.34 Å, order 0.98"], "dipole_D": 1.59, "symmetry_number": 1}, "Al(CH3S)(CH3)2": {"spin": "singlet", "reacting_bonds": ["Al–S 2.18 Å, order 1.20"], "charges_e": ["Al +0.52"], "dipole_D": 1.82, "symmetry_number": 1}, "CH4": {"spin": "singlet", "reacting_bonds": ["H–C 1.10 Å, order 1.00"], "dipole_D": 0.0, "symmetry_number": 12}}, "reaction_enthalpy_at_298_K_kJ_mol": {"ωB97M-V": -111.4, "PW6B95-D3(BJ)": -117.2, "PBE0-D3(BJ)": -115.6, "r²SCAN-D4": -118.0, "CCSD(T)": -115.3, "range": "6.6 kJ/mol, 6% of their mean size", "signs": "agree"}, "of_which_zero_point_kJ_mol": 8.2, "reaction_entropy_at_298_K_J_mol_K": -22.4, "ωB97M-V_reaction_free_energy_at_1_bar_kJ_mol": {"100 °C": -102.9, "200 °C": -100.3, "300 °C": -97.6, "400 °C": -94.8}, "paths": [{"whole_spin": "singlet", "tries": 128, "path": "The lowest found. A lower one may exist.", "stages": [{"saddle_between": "the reactants' complex and the products' complex, by descents on the potential, whose saddle is like this one", "imaginary_mode_cm-1": "1156i", "enthalpy_over_the_free_reactants_at_298_K_kJ_mol": {"ωB97M-V": 17.6, "PW6B95-D3(BJ)": 8.4, "PBE0-D3(BJ)": -5.2, "r²SCAN-D4": -11.3, "CCSD(T)": 17.5, "range": "28.9 kJ/mol, 241% of their mean size", "signs": "differ"}, "of_which_zero_point_kJ_mol": 2.2, "entropy_at_298_K_J_mol_K": -166.9, "parting": ["Al–C 2.10 Å, order 0.70", "H–S 1.57 Å, order 0.54"], "forming": ["Al–S 2.38 Å, order 0.60", "H–C 1.55 Å, order 0.28"], "other_bonds_between_the_two": ["Al–H 1.84 Å, order 0.14"], "charge_on_the_first_reactants_atoms_e": -0.07, "structure_Å": "Al 0.00 0.00 0.00; C 1.66 1.29 0.18; H 2.33 1.47 -0.67; H 1.64 2.17 0.84; H 2.14 0.48 0.78; C 0.43 -1.38 -1.31; H -0.46 -1.98 -1.57; H 1.20 -2.08 -0.93; H 0.82 -0.95 -2.25; C -0.84 -0.31 1.74; H -0.27 -1.05 2.32; H -0.92 0.60 2.35; H -1.86 -0.71 1.62; C -1.69 2.73 0.21; H -2.60 2.26 0.62; H -0.93 2.78 1.01; H -1.92 3.75 -0.12; S -1.07 1.77 -1.19; H 0.40 1.68 -0.63"}], "lowest_complexes_found": [{"what": "the reactants' complex", "enthalpy_over_the_free_reactants_at_298_K_kJ_mol": {"ωB97M-V": -55.2, "PW6B95-D3(BJ)": -56.8, "PBE0-D3(BJ)": -60.7, "r²SCAN-D4": -60.1, "range": "5.5 kJ/mol, 9% of their mean size", "signs": "agree"}, "entropy_at_298_K_J_mol_K": -149.4, "parting": ["Al–C 1.98 Å, order 1.04", "H–S 1.34 Å, order 0.95"], "forming": ["Al–S 2.51 Å, order 0.41", "H–C 3.26 Å, order 0.00"], "charge_on_the_first_reactants_atoms_e": -0.3}]}], "rates": {"°C": [100, 200, 300, 400], "log10_rate_constant_cm3_per_molecule_and_s": {"ωB97M-V": [-17.2, -16.6, -16.1, -15.7], "PW6B95-D3(BJ)": [-16.0, -15.6, -15.3, -15.0], "PBE0-D3(BJ)": [-14.4, -14.3, -14.2, -14.1], "r²SCAN-D4": [-13.5, -13.6, -13.6, -13.6], "CCSD(T)": [-17.2, -16.6, -16.1, -15.7], "range": [3.7, 3.0, 2.5, 2.1]}, "ωB97M-V_log10_chance_per_collision": [-7.8, -7.2, -6.8, -6.5], "ωB97M-V_limited_at_300_°C_by": "a saddle", "ωB97M-V_tunnelling_factor_at_the_highest_saddle": [2.3, 1.7, 1.4, 1.3]}, "run_times": ["search over shapes, conformers and spins, with the learned potential OrbMol-v2, 4 runs (5 to 14 atoms): 9 to 38 s each on 4 vCPUs (AMD EPYC, Intel Xeon).", "ωB97X-D3(BJ) relaxations and vibrations, and single points in four functionals, in PySCF, 3 runs (5 to 13 atoms): 15 to 320 s each on 4 vCPUs (AMD EPYC).", "ωB97X-D3(BJ) relaxations and vibrations, and single points in four functionals, in PySCF (14 atoms): 360 s on 8 vCPUs (AMD EPYC).", "search for a reaction's path, with the learned potential OrbMol-v2, 2 runs (19 atoms): 447 to 449 s each on 16 vCPUs (AMD EPYC).", "ωB97X-D3(BJ) saddle search and vibrations, and single points in four functionals, in PySCF (19 atoms): 651 s on 8 vCPUs (AMD EPYC).", "ωB97X-D3(BJ) relaxation of a complex, its vibrations, and single points in four functionals, in PySCF (19 atoms): 556 s on 8 vCPUs (AMD EPYC).", "CCSD(T) in a triple-zeta basis, and MP2 in that and a quadruple-zeta one, in PySCF (19 atoms): 1,766 s on 16 vCPUs (AMD EPYC).", "CCSD(T) in a triple-zeta basis, and MP2 in that and a quadruple-zeta one, in PySCF, 2 runs (13 to 14 atoms): 398 to 443 s each on 8 vCPUs (AMD EPYC).", "CCSD(T) in a triple-zeta basis, and MP2 in that and a quadruple-zeta one, in PySCF, 2 runs (5 to 6 atoms): 7 to 28 s each on 4 vCPUs (AMD EPYC)."]}